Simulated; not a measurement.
{"formula": "YPdIn3", "space_group": "Pnma", "property": "Bader charges", "method": {"name": "r²SCAN, with Bader's analysis of the density", "program": "our DFT code", "known_error": "In our tests on over 100 crystals, our DFT code's and VASP's mean charges of an element differed by 0.01 e in the median, and by about 0.3 e at most, in perchlorates, where our DFT code's match a calculation with all the electrons."}, "notes": ["Sites are numbered by element in the order of the structure's list, and are given only where an element's atoms differ by 0.05 e or more.", "A Bader charge is not an oxidation state: in a salt it's usually smaller, and in an alloy it also counts how the atoms share the space.", "Our own script averages the atoms' charges, and gives any maximum of the density on a bond between two like atoms of a non-metal or metalloid to those atoms.", "Electrons between the atoms, as in an electride, count as an atom's unless the density has a maximum there."], "values": {"mean_charges_e": {"Y": 1.59, "Pd": -1.06, "In": -0.18}, "charges_of_unlike_sites_e": {"In1": 0.0, "In2": -0.23, "In3": -0.29}, "mean_basin_volumes_Å3": {"Y": 18.4, "Pd": 21.8, "In": 24.8}}, "structure": {"cell": {"a": 8.968, "b": 4.411, "c": 11.585}, "sites": [["Y", "4c", 0.1961, 0.25, 0.0082], ["Pd", "4c", 0.1105, 0.25, 0.3573], ["In", "4c", 0.0616, 0.25, 0.589], ["In", "4c", 0.3531, 0.25, 0.7113], ["In", "4c", 0.4033, 0.25, 0.3135]], "relaxed_in": "r²SCAN", "starting_structure": "a guess, made by putting other elements into a known structure and scaling its cell"}, "ground_state": {"method": "r²SCAN", "program": "our DFT code", "energy_above_hull_meV_per_atom": 52, "magnetic_order": "none"}, "run_times": {"this_property": ["Our DFT code, r²SCAN single point with Bader charges (20 atoms, 192 k-points): 38 s on 16 vCPUs (Intel Xeon)."]}}